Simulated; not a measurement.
{"material": "Fm-3m CaF₂(111) on R3m InSe(0001)", "family": "junctions of semiconductors and insulators", "design": {"substrate": "InSe R3m", "film": "CaF2", "fit": 1}, "method": "One abrupt interface between two stoichiometric slabs in vacuum, at 0 K, with the film strained to the substrate. Indices are on the axes of each space group's standard setting. Each crystal was relaxed beforehand in r²SCAN+rVV10 in VASP. The learned potential PET-MAD ranked its faces and endings, and with D3 chose the arrangement, and but for magnetic metals and some other magnets set the film's thinning and inner displacements and each slab's far face, which DFT holds as they are. r²SCAN+rVV10 in our DFT code (PAW, 480 eV, dipole correction) relaxed up to 6 Å on each side of the interface, and the same atoms of each slab alone, for up to three pairs of endings. The values are those of the pair with the highest work of separation less the cost of its two cuts, which is the potential's less what the bare slabs gain in DFT. Band edges are those of the unstrained bulk crystals in HSE06, plus any spin–orbit shift from r²SCAN in VASP, lined up by the atoms' potentials in each slab's middle, and followed to the interface along any field there.", "check_against_measurements": {"summary": "The valence offsets were compared with published measurements on 103 pairs, whatever face was measured, and the conduction offsets on 40, many of them derived from measured gaps. They were 0.91 and 0.93 eV off (root mean square). Half of the valence offsets were within 0.38 eV, but 19 missed by over 1 eV, and the worst by 3.9 eV. Sorted afterwards, those with a face that is said to be made neutral by a partly filled plane, or with a warning of a field, did no better than predicting no change, and those with a gap of over 6 eV were about 1.2 eV off. The work and the dipole are unchecked. About a fifth of the library was added after this comparison: most of its magnets, ordered alloys and semimetals, every crystal of over 24 atoms, and those with Pr, Nd or a noble gas.", "properties": {"valence offset": {"bar": "missed, with a mean error in a change of 0.92 eV, against a bar of 0.35 and 1.76 for predicting no change", "least_change_taken_as_resolved": "0.95 eV"}, "conduction offset": {"bar": "missed, with a mean error in a change of 0.70 eV, against a bar of 0.35 and 1.42 for predicting no change", "least_change_taken_as_resolved": "0.95 eV"}}}, "known_limit": "Our DFT code often warns that a k-mesh, which is shifted off Γ, lacks the crystal's symmetry. For 107 bulk crystals with that warning, the HSE06 gaps were within 0.1 eV of VASP's. Its effect on the slabs is untested.", "warnings": ["Nothing tests how far the two crystals would react in time, or whether this interface could be grown. Other faces, endings or oxygen contents can give very different values."], "substrate": {"formula": "InSe", "space_group": "R3m", "lattice_lengths_A": [4.022, 4.022, 25.297], "face": "(0001)", "cells_in_the_ending": 1, "outer_planes_before_relaxing": "Se, In at 1.3 Å", "on_the_relaxed_bare_face": "each element's outermost atom lies at a depth of 0.0 Å for Se and 1.3 Å for In", "hse06_gap_eV": 1.12, "r2scan_rvv10_gap_without_spin_orbit_coupling_eV": 0.8, "spin_orbit_coupling_included": true, "bare_ionisation_energy_eV": 5.68, "bare_electron_affinity_eV": 4.55}, "film": {"formula": "CaF2", "space_group": "Fm-3m", "lattice_lengths_A": [5.427, 5.427, 5.427], "face": "(111)", "cells_in_the_ending": 1, "outer_planes_before_relaxing": "F, Ca at 0.8 Å, F at 1.6 Å", "on_the_relaxed_bare_face": "each element's outermost atom lies at a depth of 0.0 Å for F and 0.7 Å for Ca", "note": "The lattice lengths are the unstrained crystal's, and the bare levels the strained film's.", "hse06_gap_eV": 9.49, "r2scan_rvv10_gap_without_spin_orbit_coupling_eV": 7.94, "spin_orbit_coupling_included": false, "bare_ionisation_energy_eV": 9.38, "bare_electron_affinity_eV": -0.11}, "fit": "1 cell of CaF₂(111) on 1 of InSe(0001), with [01-1] along [1-210], in 14.0 Å² and 30 atoms; the film is strained by +4.8% and +4.8% in the plane and −4.3% along its normal", "values": {"valence_offset_eV": -3.58, "conduction_offset_eV": 4.79, "work_of_separation_J_per_m2": 0.33, "shortest_distance_across_A": 3.26, "interface_dipole_eV": 0.12, "alignment": "straddling (type I), with the lower conduction edge in InSe and the higher valence edge in InSe"}, "standard_errors": {}, "definitions": {"valence_offset_eV": "The film's valence edge less the substrate's.", "conduction_offset_eV": "The film's conduction edge less the substrate's.", "work_of_separation_J_per_m2": "The energy to part the interface into two relaxed slabs, with the film still strained.", "shortest_distance_across_A": "The shortest distance between an atom of the substrate and one of the film.", "interface_dipole_eV": "How far joining raises the film's levels against the substrate's, from where a common vacuum level puts them."}, "search": ["the learned potential PET-MAD, with D3's dispersion, relaxed 32 placings, and has a work of separation of 0.38 J/m² for this one", "InSe ends, before relaxing and in one cell of its face, in Se, In at 1.3 Å", "CaF₂ ends, before relaxing and in one cell of its face, in F, Ca at 0.8 Å, F at 1.6 Å"], "other_endings": [], "bonding": "shortest distance across 3.26 Å (Ca–Se, the film's atom first); contacts within 1.17 times their covalent radii and 0.7 Å of both atoms' shortest: Ca–Se 7.1 per nm² at 3.26 Å", "structure": {"cell_A": [[4.022, 0.0, 0.0], [-2.011, 3.483, 0.0], [0.0, 0.0, 56.0]], "symbols": "Se In In Se Se In In Se Se In In Se F Ca F F Ca F F Ca F F Ca F F Ca F F Ca F", "substrate_atoms": 12, "positions_from_the_learned_potential_A": [[0.0, 0.01, 7.43], [0.0, 2.33, 8.71], [-0.0, 2.32, 11.5], [4.02, 0.0, 12.77], [-0.0, 2.32, 15.88], [2.01, 1.16, 17.15], [2.01, 1.16, 19.94], [0.0, 2.32, 21.21], [2.01, 1.16, 24.31], [-0.0, 0.0, 25.58], [2.0, 3.47, 28.37], [2.0, 1.14, 29.61], [1.99, 1.12, 48.57], [1.99, 3.44, 47.84], [-0.02, 2.28, 47.12], [1.99, 3.44, 45.57], [-0.03, 2.27, 44.85], [1.99, 1.12, 44.15], [-0.02, 2.28, 42.55], [1.99, 1.11, 41.85], [1.99, 3.44, 41.15], [1.99, 1.12, 39.56], [1.99, 3.44, 38.85], [-0.02, 2.28, 38.15], [1.99, 3.44, 36.55], [-0.02, 2.27, 35.85], [1.99, 1.12, 35.13], [-0.02, 2.28, 33.57], [1.99, 1.12, 32.87], [1.99, 3.44, 32.13]], "relaxed_positions_A": [[0.0, 0.01, 7.43], [0.0, 2.33, 8.71], [0.0, 2.32, 11.5], [4.02, 0.0, 12.77], [0.0, 2.32, 15.88], [2.01, 1.16, 17.15], [2.01, 1.16, 19.94], [0.0, 2.32, 21.21], [2.01, 1.16, 24.31], [-0.0, -0.0, 25.58], [2.01, 3.48, 28.36], [2.01, 1.15, 29.6], [1.99, 1.13, 48.55], [1.99, 3.44, 47.83], [-0.02, 2.29, 47.11], [1.99, 3.45, 45.55], [-0.02, 2.28, 44.84], [1.99, 1.12, 44.13], [-0.02, 2.28, 42.54], [1.99, 1.12, 41.83], [1.99, 3.44, 41.13], [1.99, 1.12, 39.54], [1.99, 3.44, 38.83], [-0.02, 2.28, 38.13], [1.99, 3.44, 36.54], [-0.02, 2.28, 35.84], [1.99, 1.12, 35.13], [-0.02, 2.29, 33.56], [1.99, 1.12, 32.86], [1.99, 3.45, 32.14]], "largest_force_eV_per_A": 0.034}, "notes_on_the_results": {"warnings": ["In the slab of CaF₂, the elements' potentials have shifted from the bulk's by amounts that differ by 0.30 eV, and their mean places its edges."]}, "run_times": ["structure search with the learned potential PET-MAD and D3 (30 atoms): 97 s on 16 vCPUs (AMD EPYC).", "r²SCAN+rVV10 potentials and edges of a bulk crystal in our DFT code, 2 runs (3 to 4 atoms): 8 to 9 s each on 16 vCPUs (Intel Xeon).", "HSE06 band edges of a bulk crystal in our DFT code, 2 runs (3 to 4 atoms): 5 to 13 s each on 16 vCPUs (AMD EPYC, Intel Xeon).", "r²SCAN+rVV10 relaxation of a slab in our DFT code, 3 runs (12 to 30 atoms): 16 to 176 s each on 16 vCPUs (AMD EPYC, Intel Xeon).", "r²SCAN+rVV10 single point of a slab in our DFT code, 3 runs (12 to 30 atoms): 14 to 52 s each on 16 vCPUs (AMD EPYC, Intel Xeon)."]}